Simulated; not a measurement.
{"property": "nucleation of a metal on a surface: a small cluster, flat against heaped", "metal": "Ir", "atoms": 5, "substrate": "monolayer 1T-PtSe₂", "series": ["Ir clusters on monolayer 1T-PtSe₂, by the number of atoms", "Clusters of 5 atoms on monolayer 1T-PtSe₂, by the metal", "Clusters of 5 Ir atoms, by the substrate"], "slab": "It's one free-standing layer. Its cell has 48 atoms.", "method": "Plane-wave PAW DFT, with a dipole correction, a 2×2 k-mesh and 0.03 eV of Gaussian smearing, from which the energies are extrapolated to none. r²SCAN+rVV10 (cutoff 570 eV) chose the structures. PBEsol (420 eV) and rev-vdW-DF2 (420 eV) relaxed those again wherever they give a value, with no wider search. Each of these has its own lattice constant. In the DFT code each final energy had a search for lower electronic states with collinear spins, which doesn't try every magnetic order. There is no spin–orbit, zero-point or thermal term, and no vibrations were calculated. The free atom is in each method's lowest state, which needn't be the real atom's.", "search": "The learned potentials PET-MAD-S v1.6.0 and PET-OMat-S v1.0.0 (with D3) and a third one relaxed 470 random, grown and altered starts, and any that split or came within 4.3 Å of its periodic image was dropped. r²SCAN+rVV10 at 450 eV on a 1×1 k-mesh shifted off Γ began to relax 26 of their low structures, and went on with 7, of which 3 had the full settings. A potential also chose some of the relaxations' steps, but every structure here ends on DFT's own forces (at most 0.06 eV/Å, or 0.08 in the other relaxed methods).", "definitions": "A cluster is heaped if an atom sits on top of others, or stands over 1.2 Å above one and clearly further from the slab, so an upright one counts. Any other is called flat, and can be tilted, puckered or even three-dimensional. Either may be a saddle. One under which a bond of the slab has parted counts apart, as reacted. Reactions, alloying and defects weren't searched for. But for their difference, the energies are of the lower of flat and heaped, and a positive binding is a gain.", "known_errors": "This method missed our own marks against measurements. In r²SCAN+rVV10, dimers' binding on metals had a median error of 47% (0.09 eV; always guessing the measured median gives 34%), too strong in 6 of 14, with the right sign in 10 of 11 changes over 0.1 eV. Lone atoms' binding, nearly all on metals, had a median error of 26% (0.53 eV; always guessing the measured median gives 15%), too strong in 21 of 26, with the right sign in 48 of 62 changes over 0.1 eV. Whether the flat cluster of six is the lower gave the observed wetting in 50 of 59 pairs, and wrongly said 'wets' in 9 and 'does not wet' in 0, while guessing that metals alone are wetted gets 50. No nitride, silica or passivated face was among these. A search of twice the effort from another seed, on 25 random pairs of this sort, ended over 0.1 eV lower for 8 of 129 structures and as much higher for 1 (by at most 1.2 eV, or 11% of that one's binding against free atoms). It found 6 forms that the first hadn't, and missed 3. With a denser mesh (and a metal one layer thicker) or a wider sheet, the binding per atom of 12 clusters of four against free atoms moved by at most 0.09 eV (2%). Heaped less flat moved by at most 0.11 eV (10% of its mean size), but for one case whose new search missed the lowest heap, by 2.0 eV.", "doubts": ["Some of these results are doubtful; see the notes after them."], "energies_eV": {"heaped less flat, for the whole cluster (positive if flat is lower)": {"r²SCAN+rVV10": -1.25, "PBEsol": -1.5, "rev-vdW-DF2": -1.2}, "binding per atom, against lone adatoms": {"r²SCAN+rVV10": 1.92, "PBEsol": 1.91, "rev-vdW-DF2": 1.79}, "binding of the last atom, against a lone adatom": {"r²SCAN+rVV10": 2.86, "PBEsol": 2.42, "rev-vdW-DF2": 2.5}, "energy per atom over the bulk metal": {"r²SCAN+rVV10": 2.78, "PBEsol": 2.7, "rev-vdW-DF2": 2.61}, "binding per atom, against free atoms": {"r²SCAN+rVV10": 4.8, "PBEsol": 5.68, "rev-vdW-DF2": 5.1}, "binding against two clusters, of 3 and 2 atoms": {"r²SCAN+rVV10": 4.16, "PBEsol": 4.2}}, "agreement_on_the_sign": {"heaped less flat, for the whole cluster (positive if flat is lower)": "all 3 methods agree", "binding per atom, against lone adatoms": "all 3 methods agree"}, "reacted_over_the_lowest_intact_in_r²SCAN+rVV10_eV": -1.97, "structures_in_r²SCAN+rVV10": {"surface_cell_ang": [[14.74, 0.0], [7.37, 12.76]], "flat": {"shape": "planar", "raised_atoms": 0, "distances_between_neighbours_ang": [2.39, 2.4, 2.4, 2.42, 2.48, 2.5, 3.29], "each_atom's_nearest_in_the_slab_ang": ["Se 2.33", "Se 2.33", "Se 2.29", "Se 2.43", "Se 2.33"], "heights_over_the_clean_slab's_highest_atom_but_H_ang": [2.01, 1.94, 2.05, 2.08, 2.12], "largest_move_of_a_slab_atom_but_H_ang": 0.34, "bader_charge_e": -0.05, "atoms'_Hirshfeld_moments_muB": [0.7, 0.4, 0.5, 0.7, 0.6], "moment_of_the_cell_muB": 3.0, "highest_filled_and_lowest_empty_level_on_the_mesh_from_the_vacuum_eV": [-5.0, -4.89], "binding_within_the_cluster_lifted_off_and_frozen_eV": 17.44, "binding_of_that_frozen_cluster_to_the_slab_eV": 5.31, "distance_to_its_periodic_image_ang": 10.1, "atoms_from_its_middle_ang": ["Ir -1.18 -0.51 -0.03", "Ir 0.49 1.35 -0.10", "Ir 2.11 -0.42 0.01", "Ir 0.52 -2.20 0.04", "Ir -1.94 1.78 0.08"], "nearest_slab_atoms_ang": ["Se 2.82 -0.56 -2.16", "Se -2.69 2.57 -1.97", "Se -0.98 -0.61 -2.36", "Se 0.95 2.55 -2.05", "Se 0.90 -3.59 -1.92"]}, "heaped": {"shape": "three-dimensional", "raised_atoms": 1, "distances_between_neighbours_ang": [2.4, 2.52, 2.52, 2.53, 2.53, 2.53, 2.54], "each_atom's_nearest_in_the_slab_ang": ["Se 2.40", "Se 2.39, Se 2.42, Se 2.52", "Se 2.39", "Se 3.39", "Se 2.39, Se 2.42, Se 2.52"], "heights_over_the_clean_slab's_highest_atom_but_H_ang": [1.81, 0.84, 1.8, 2.64, 0.83], "largest_move_of_a_slab_atom_but_H_ang": 0.74, "bader_charge_e": 0.14, "atoms'_Hirshfeld_moments_muB": [0.0, 0.3, 0.0, 0.2, 0.3], "moment_of_the_cell_muB": 1.0, "highest_filled_and_lowest_empty_level_on_the_mesh_from_the_vacuum_eV": [-5.02, -4.81], "binding_within_the_cluster_lifted_off_and_frozen_eV": 16.36, "binding_of_that_frozen_cluster_to_the_slab_eV": 7.65, "distance_to_its_periodic_image_ang": 11.2, "atoms_from_its_middle_ang": ["Ir 1.20 1.32 0.22", "Ir 1.76 -0.95 -0.75", "Ir -1.20 1.32 0.22", "Ir 0.00 -0.73 1.06", "Ir -1.76 -0.95 -0.75"], "nearest_slab_atoms_ang": ["Se -3.94 -0.14 -1.28", "Se 3.94 -0.14 -1.30", "Se -1.78 2.76 -1.60", "Se 1.79 2.75 -1.60", "Se 0.01 -0.40 -2.32", "Se 1.87 -3.28 -1.71", "Se -1.86 -3.28 -1.72", "Pt -1.82 -1.47 -3.46", "Pt 1.83 -1.48 -3.46"]}, "reacted": {"shape": "three-dimensional", "distances_between_neighbours_ang": [2.54, 2.55, 2.57, 2.68, 2.68, 2.73, 3.24], "each_atom's_nearest_in_the_slab_ang": ["Se 2.33, Pt 2.60, Se 2.65", "Se 2.36, Se 2.43, Se 2.48", "Se 2.42, Se 2.44", "Se 2.45, Se 2.48, Se 2.54, Se 2.59, Pt 2.73", "Se 2.35, Se 2.45, Pt 2.61"], "heights_over_the_clean_slab's_highest_atom_but_H_ang": [0.62, 0.79, 1.44, -0.7, 0.97], "slab_bonds_parted": {"Pt–Se": 7}, "largest_move_of_a_slab_atom_but_H_ang": 1.88, "bader_charge_e": 0.36, "atoms'_Hirshfeld_moments_muB": [0.0, 0.1, 0.3, 0.1, 0.0], "moment_of_the_cell_muB": 1.0, "highest_filled_and_lowest_empty_level_on_the_mesh_from_the_vacuum_eV": [-5.12, -5.01], "distance_to_its_periodic_image_ang": 10.9, "atoms_from_its_middle_ang": ["Ir -2.27 -0.91 -0.01", "Ir -1.09 1.49 0.17", "Ir 0.12 -0.64 0.81", "Ir 1.66 -1.36 -1.32", "Ir 1.58 1.42 0.34"], "nearest_slab_atoms_ang": ["Se -0.62 -0.14 -1.46", "Se 0.37 3.43 0.35", "Se 2.54 -0.78 0.89", "Se 2.29 -2.62 -3.37", "Se -3.21 2.71 -0.27", "Se 0.60 -3.57 -0.61", "Pt -3.33 -1.65 -2.26", "Pt 2.50 1.31 -2.09", "Se -4.84 -0.55 -0.55", "Pt 4.26 -1.59 -2.15", "Se 4.04 2.53 -0.26", "Se -3.08 -3.51 -0.62", "Pt 0.15 -1.20 -3.75"]}}, "lone_adatom": {"binding_against_the_free_atom_eV": {"r²SCAN+rVV10": 2.88, "PBEsol": 3.76, "rev-vdW-DF2": 3.31}, "in_r²SCAN+rVV10": {"each_atom's_nearest_in_the_slab_ang": ["Se 2.41, Se 2.41, Se 2.41"], "heights_over_the_clean_slab's_highest_atom_but_H_ang": [1.48], "largest_move_of_a_slab_atom_but_H_ang": 0.18, "bader_charge_e": 0.03, "atoms'_Hirshfeld_moments_muB": [0.7], "moment_of_the_cell_muB": 1.5, "work_function_eV": 4.97}}, "free_atom's_unpaired_electrons": {"r²SCAN+rVV10": 3.0, "PBEsol": 3.0, "rev-vdW-DF2": 3.0, "HSE06+D3(BJ)": 3.0}, "bulk_metal_cohesive_energy_eV": {"r²SCAN+rVV10": 7.58, "PBEsol": 8.38, "rev-vdW-DF2": 7.71}, "clean_slab_in_r²SCAN+rVV10": {"band_edges_from_the_vacuum_on_a_3x3_mesh_through_Gamma_eV": [-5.95, -4.36]}, "other_runs": "Those of the lone adatom, the clean slab and the other references are in this pair's record of two atoms, and each smaller cluster's in its own.", "notes_on_the_results": {"doubts": ["With 1, 2, 3, 4 and 5 Ir a reacted structure lies lower in r²SCAN+rVV10, so the intact ones that the energies use are only metastable.", "The program questioned the state or energy of the flat cluster of 4 in r²SCAN+rVV10 (unconfirmed_state), the flat cluster of 4 in HSE06+D3(BJ) (unconfirmed_state), the heaped cluster of 4 in HSE06+D3(BJ) (gap_may_close) and the heaped cluster in r²SCAN+rVV10 (unconfirmed_state)."]}, "run_times": ["relaxations with a learned potential, and not DFT, 5 runs (53 atoms): 1 to 26 s each on one shared H100.", "search for a cluster's structures on the learned potential PET-MAD-S v1.6.0 (53 atoms): 228 s on 8 vCPUs (AMD EPYC).", "search for a cluster's structures on the learned potential PET-OMat-S v1.0.0 (53 atoms): 270 s on 8 vCPUs (AMD EPYC).", "r²SCAN+rVV10 points of a first look at a cluster, in the DFT code, 12 runs (53 atoms): 221 to 734 s each on 8 vCPUs (AMD EPYC, AMD EPYC 9755, Intel Xeon).", "r²SCAN+rVV10 points of a first look at a cluster (first steps chosen on PET-MAD-S v1.6.0, corrected to them), in the DFT code, 8 runs (53 atoms): 202 to 1,018 s each on 8 vCPUs (AMD EPYC, AMD EPYC 9755, Intel Xeon).", "r²SCAN+rVV10 points of a first look at a cluster (first steps chosen on PET-OMat-S v1.0.0, corrected to them), in the DFT code, 6 runs (53 atoms): 263 to 463 s each on 8 vCPUs (AMD EPYC, AMD EPYC 9755, Intel Xeon).", "r²SCAN+rVV10 points that relax a cluster (first steps chosen on PET-OMat-S v1.0.0, corrected to them), in the DFT code, 4 runs (53 atoms): 157 to 300 s each on 8 vCPUs (AMD EPYC).", "r²SCAN+rVV10 points that relax a cluster, in the DFT code, 3 runs (53 atoms): 125 to 714 s each on 8 vCPUs (AMD EPYC, Intel Xeon).", "r²SCAN+rVV10 points that relax a cluster, with the search for lower states (first steps chosen on PET-OMat-S v1.0.0, corrected to them), in the DFT code, 3 runs (53 atoms): 742 to 4,052 s each on 16 vCPUs (AMD EPYC, Intel Xeon).", "PBEsol points that relax a cluster, with the search for lower states (first steps chosen on PET-OMat-S v1.0.0, corrected to them), in the DFT code, 2 runs (53 atoms): 563 to 1,011 s each on 16 vCPUs (Intel Xeon).", "rev-vdW-DF2 points that relax a cluster, with the search for lower states (first steps chosen on PET-OMat-S v1.0.0, corrected to them), in the DFT code, 2 runs (53 atoms): 1,029 to 1,214 s each on 16 vCPUs (Intel Xeon).", "r²SCAN+rVV10 single points of a cluster lifted off its slab, with the search for lower states, in the DFT code, 2 runs (5 atoms): 387 to 628 s each on 8 vCPUs (AMD EPYC)."]}